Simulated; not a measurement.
{"what": "One F atom of 5 eV hits bare W(110), along the normal, as an ion from a plasma would", "aimed_at": "point 1 of an evenly scattered sequence", "series": "Other records change one of the energy, the projectile, the angle, the aim and the surface.", "method": "Born–Oppenheimer dynamics on r²SCAN forces from plane-wave PAW DFT in VASP, at a cutoff of 400 eV, with the PAW files W_sv_GW and F_GW_new, the Γ point, Gaussian smearing of 0.2 eV and no dipole correction. Our script moved the atoms by velocity Verlet, with a varying time step. The slab was relaxed in r²SCAN, to forces of 0.03 eV/Å, and starts at rest, with no thermal or zero-point motion. The F arrives as a neutral atom with 5 eV far from the surface, and stands for an ion that has been neutralised on its way in. It starts 1.0 Å beyond a bond's length, without spin, which the metal would soon quench, and at the speed that gives the total energy of the spin-polarised atom far away. The atoms at the slab's back are on weak springs, with friction and a mass of at least 16 daltons, so that they take up the shock as a deep solid would. Atoms over 5.4 Å to the side of the first contact have a weaker friction, which takes up what would have spread sideways, unless the projectile has touched them or they're off their sites. Spin-polarised states are tried as atoms come loose, but only for H and for those with two or more unpaired electrons when free, and not always for fast ones, which can be taken out from 1 Å beyond a bond's length. If a trial's state is lower, and the atom or group that gains the moment is loose, that gets the difference back as motion, having been pulled back by too high a state. Otherwise the difference is lost. Whatever comes clear of the slab is taken out of the cell, and its energy is corrected for the rest of its way by calculating it and the slab apart. The run ends 60 fs after the last atom had 1 eV or was on its way out, or at a limit of time or steps. It goes on for up to 510 fs after the hardest collision while a halogen, or a projectile heavier than He, is driven in and most of the energy is potential, since it may then rebound. If a bond has changed, an atom other than H is over 2 Å from its place, or the slab has gained or lost an atom, it's then relaxed with its back held, which is a sudden quench.", "surface": "The slab was cut from the bulk crystal, with 5 atomic layers. The lowest 2 are held at the bulk's places. For this impact it was repeated sideways, to 2.17 times the area. The cell is W₁₃₀, over 184 Å², and 8.9 Å thick. Here only 26 atoms count as its back, and the rest are free.", "known_errors": "This is one trajectory, and no yield or mean. The first collision changes smoothly with the aim and the energy, but what leaves and what damage stays can change wholly with a shift of a few tenths of an Å, as a real surface's vibrations would bring. The surface is undamaged, where one under a plasma is soon disordered. The electrons stay in their ground state, so an ion's neutralisation energy and any heating of the electrons are left out. The usual cells' sizes and frictions were tested with the learned potential NEP89 and a ZBL repulsion, on 780 impacts of Ar at 25 to 75 eV on 13 surfaces, against cells of about 800 to 1,500 atoms, which for the amorphous ones were wider but no deeper. The projectile's fate was the same in 97%, and the energy that it kept differed by a mean 0.4% of the impact's. Where either cell lost an atom off its top, both lost as many in about 70%. The counts of broken bonds differed by 28% of their mean. This sort of impact hasn't been checked against measurements.", "depths": "Depths count down from the host's top, which is the highest atom of its own elements in the slab at rest, outside any loose molecule, and are negative above that. Bonds are judged by distance.", "first_atoms_near_the_line_of_flight_in_r²SCAN": [{"atom": "W", "depth_Å": 0.0, "off_the_line_by_Å": 0.87, "bonded_to": "10 W", "its_shortest_bond_Å": 2.67, "Bader_charge_e": -0.06}, {"atom": "W", "depth_Å": 2.15, "off_the_line_by_Å": 0.84, "bonded_to": "14 W", "its_shortest_bond_Å": 2.67, "Bader_charge_e": 0.05}, {"atom": "W", "depth_Å": 4.4, "off_the_line_by_Å": 0.87, "bonded_to": "14 W", "its_shortest_bond_Å": 2.74, "Bader_charge_e": 0.01}, {"atom": "W", "depth_Å": 6.64, "off_the_line_by_Å": 0.84, "bonded_to": "14 W", "its_shortest_bond_Å": 2.67, "Bader_charge_e": 0.05}], "outcome_in_r²SCAN": "The F is reflected, and keeps 1.90 eV (38.1% of its energy). Nothing else leaves within 239 fs. No bond is left broken or new.", "the_trajectory_in_r²SCAN": {"fs": 239, "steps": 168, "the_projectile's_greatest_depth_Å": -1.11, "its_closest_approaches_Å": {"W": 1.46}, "what_came_clear": [{"what": "F", "through": "the top", "clear_after_fs": 178, "kinetic_energy_far_away_eV": 1.9, "degrees_from_the_normal": 39, "turned_by_degrees": 141, "cost_of_the_rest_of_its_way_when_taken_out_eV": 0.95}], "greatest_kinetic_energy_of_one_of_the_slab's_atoms_eV": {"W": {"in_the_trajectory": 1.55, "from_a_head-on_collision_of_two_free_atoms": 1.7}}, "where_the_energy_is_at_the_end_eV": {"the_motion_of_all_that_left": 1.9, "the_motion_of_all_that_stayed": 1.35, "potential_energy": 1.37, "taken_up_by_friction": 0.36, "lost_by_the_total's_error": 0.01}, "some_steps": {"columns": ["fs", "the projectile's depth, Å", "its kinetic energy, eV", "its nearest atom, Å", "the slab's kinetic energy, eV", "the potential energy, eV"], "rows": [[1.1, -3.01, 6.97, "W 3.13", 0.0, -1.97], [8.3, -2.38, 8.29, "W 2.53", 0.01, -3.3], [15.0, -1.74, 9.2, "W 1.93", 0.03, -4.29], [22.4, -1.16, 2.37, "W 1.46", 0.25, 2.43], [23.7, -1.12, 2.37, "W 1.47", 0.52, 2.14], [32.0, -1.26, 7.73, "W 2.03", 1.64, -4.42], [39.0, -1.5, 8.01, "W 2.04", 1.59, -4.65], [46.0, -1.75, 7.92, "W 2.25", 1.42, -4.39], [75.8, -2.31, 6.83, "W 2.30", 0.5, -2.35], [106.2, -1.77, 7.26, "W 2.25", 0.87, -3.2], [138.7, -1.59, 5.49, "W 1.83", 1.9, -2.5], [177.8, -3.85, 2.85, "W 4.09", 1.49, 0.51], [221.1, null, null, null, 1.27, 1.52]]}}, "the_hardest_collision": {"about": "The step with the greatest force on the projectile, before anything had left. Its potential energy counts from the slab at rest and the projectile far away, and is a single point in each method on r²SCAN's structures. ", "fs": 22.4, "depth_Å": -1.16, "nearest_atom": "W", "distance_Å": 1.46, "r²SCAN_force_eV_per_Å": 38.0, "the_projectile's_kinetic_energy_eV": 2.37, "potential_energy_eV": {"r²SCAN": 2.43, "r²SCAN+rVV10": 2.32, "PBEsol": 1.88, "RPBE": 3.12}, "the_methods'_spread": "1.24 eV, which is 25% of the impact's energy", "potential_energy_in_tests_eV": {"r²SCAN with a cutoff of 600 eV": 2.34}}, "starting_structure": {"about": "36 atoms at and beneath the first contact, relaxed in r²SCAN. All places are in Cartesian Å, with x and y from the aim, and z from the host's top. The line of flight crosses x = y = 0 at z = 2.00.", "cell": [[8.579, -10.784, 0.0], [13.821, 4.044, 0.0], [0.0, 0.0, 22.9]], "atoms": ["W -0.59 -0.64 0.00", "W -0.11 2.05 0.00", "W 2.27 0.71 0.00", "W 1.80 -1.99 0.00", "W -2.97 0.70 0.00", "W -1.06 -3.34 0.00", "W -3.45 -1.99 0.00", "W -2.49 3.40 0.00", "W 2.75 3.40 0.00", "W 4.66 -0.64 0.00", "W 0.37 4.75 0.00", "W 1.32 -4.69 0.00", "W 4.18 -3.34 0.00", "W 5.13 2.05 0.00", "W -5.35 2.05 0.00", "W -5.83 -0.64 0.00", "W 0.84 0.03 -2.15", "W -1.54 1.38 -2.15", "W -2.02 -1.32 -2.15", "W 0.37 -2.67 -2.15", "W 1.32 2.73 -2.15", "W 3.23 -1.32 -2.15", "W 3.70 1.38 -2.15", "W -1.06 4.07 -2.15", "W -4.40 0.03 -2.15", "W -2.49 -4.01 -2.15", "W -3.92 2.73 -2.15", "W 2.75 -4.01 -2.15", "W -0.11 -5.36 -2.15", "W -0.59 -0.64 -4.40", "W -0.11 2.05 -4.40", "W 2.27 0.70 -4.40", "W 1.80 -1.99 -4.40", "W -2.97 0.70 -4.40", "W -1.06 -3.34 -4.40", "W -3.45 -1.99 -4.40"]}, "run_times": ["r²SCAN relaxation in VASP, 2 runs (130 atoms): 6,508 to 8,967 s each on 32 vCPUs (AMD EPYC).", "single points of a free atom or molecule in VASP, in several spin states (r²SCAN), 2 runs (1 atoms): 80 to 84 s each on 16 vCPUs (AMD EPYC).", "a leg of a r²SCAN trajectory in VASP, 4 runs (131 atoms): 6,540 to 12,282 s each on 32 vCPUs (AMD EPYC, Intel Xeon).", "single points in VASP (r²SCAN, r²SCAN+rVV10, PBEsol, RPBE), 2 runs (130 to 131 atoms): 1,585 to 1,678 s each on 32 vCPUs (Intel Xeon).", "single points of a free atom or molecule in VASP, in several spin states (r²SCAN, r²SCAN+rVV10, PBEsol, RPBE) (1 atoms): 267 s on 16 vCPUs (AMD EPYC).", "r²SCAN single point in VASP, with Bader's charges by critic2 (130 atoms): 938 s on 32 vCPUs (AMD EPYC).", "single point in VASP (r²SCAN), 2 runs (130 to 131 atoms): 2,115 to 2,133 s each on 32 vCPUs (AMD EPYC, Intel Xeon)."]}